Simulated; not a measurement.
{"series": "Thermal ALD from CoH(PF3)4 and SiH3Cl", "what_changes": "the film or its face", "about": "These values are gathered from the members' own records, and the series may have further members that aren't given here. A pair of members is compared in the methods that have both. The methods disagree on it if two put it in opposite orders, each by more than any stated margin, and it's otherwise too close to tell if one is within that margin. Signs are counted likewise. A percentage is null where the mean size is within the margin. Agreement between methods doesn't show that they're right.", "quantities": [{"quantity": "the lowest temperature at which the film grows, limited or not, in K", "methods_and_checks": ["Our own mean-field simulations of thermal ALD on one face of the film, every 25 °C from 50 to 650 °C, with rate constants from plane-wave DFT: rev-vdW-DF2's structures and vibrations, and each functional's single points. Doses are 10 Pa of the precursor for 2 s and 100 Pa of each co-reactant for 10 s. optB88-vdW is close kin to rev-vdW-DF2, and RPBE has no dispersion, which can give a molecule a false barrier to landing. The model has only the film's own surface and buries free carbon only where a quantity says so, so it can miss the decomposition that ends a real window. It assumes that by-products never return, so that an uphill cycle can run, that a dose of Si or B limits itself, and that just one layer of a compound film can react in a cycle, and mixes freely. It also assumes that H and a co-reactant's own species don't crowd the precursor's, though in DFT's layers they do. Many windows rest on that, so a note gives rev-vdW-DF2's value with shared crowding where it differs. Each cycle has its own list of steps, whose choice can change a carbon-bearing precursor's growth hundreds of times, and decide whether there is any. A full layer can jam, since a step's products need their whole size in it, which can give a false lack of growth. Growth can be very sensitive to those sizes: making one residue 7% smaller cut one cycle's a hundredfold, and giving fragments that differ only in H their own sizes, in place of one, moved some onsets by over 200 K, in several functionals alike. Growth counts as the film's where it's near its composition, the precursor doesn't go on depositing with its residues, and no one foreign solid stays favoured, with over one atom a nm² of its foreign elements on the face, through all the doses (in unlimited growth, the precursor's) of the last cycle, or of most of the last ones where they swing. One usually is after some dose, so a real film may be impure. Growth doesn't count as self-limited where a longer dose of the precursor, or of a co-reactant with Al or Zn, was found to raise the deposit steeply, to several layers. All four functionals put every checked deposition from a halide, a carbonyl or RuO4 too far uphill, by about half of its enthalpy's mean size, so a lack of growth, or etching, may be false even where they agree. This model missed our pass mark against published processes (70% of each outcome right, and temperatures within 50 K, better than guessing their median and 75% in order). So did an earlier version, whose cases guided its changes. It ran at its own doses, on flat faces, and is fitted to no case, but wasn't built blind to any. Growth counted, self-limited or not, at any temperature that the paper tried, unless one foreign solid stayed favoured. The figures are rev-vdW-DF2's. Its new cases are too few for a pass. Of 6 processes that grew the metal, it grew it in 3, but all of those are just old cases with one more dose. In 6 that grew an oxide or a nitride, it grew no metal, but nothing else either. For 7 precursors, its temperatures of decomposition were a mean 219 K from the published ones (42% of the absolute temperature; +162 K with its sign), or 120 K (23%; +40 K) if their carbon can become graphite, against 85 K for guessing their median. Many of the published ones are only upper bounds, and one is disputed. On the old cases, which are no test of the changes, it grew the metal in 19 of the 24 that did (RPBE in 4, and rev-vdW-DF2 in 2 if every adsorbate crowds every other), and wrongly in 3 of the 11 that didn't. It was off by 78 K (16%; +58 K) in 18 lowest reported temperatures of growth, against 47 K for guessing, and by 267 K (50%; +255 K) in 8 of decomposition, or 126 K (24%; +37 K) with graphite, against 86 K. Temperatures outside 50 to 650 °C count as those ends, and without graphite 9 of the 15 precursors didn't decompose below 650 °C. Most of the processes that grew the metal burn the ligands of Ru, Rh or Ir, and none confirms the model's growth from a chloride, or of a silicide or an aluminide. The model also missed our pass mark on published processes for Co, Cu, Ni, Pt, W and four nitrides, with no silicide or aluminide among them. They were listed beforehand, but the model was then changed after runs on closely related cycles, and a few weren't calculated. In rev-vdW-DF2 it grew the metal in 13 of 15 that did (7 if every adsorbate crowds every other, and 4 in RPBE), though two of those were only a Cu precursor's own decomposition. The count stayed at 13 until more of nitrogen's steps were added, which made it 14, but that came after these results had been seen, so the gain is no test. It grew the metal in just 2 of 12 more that had been set aside as poorer tests. It grew a conducting nitride in 2 of 10 that did, and only from 450 °C. Of 28 that gave an oxide, another nitride or nothing, it wrongly grew the conductor in 11 (4 with that crowding), and nothing in 14. With O₂ or O₃ as the only co-reactant, all 12 processes of Co, Cu, Ni and W really gave oxides, but it gave the metal in 7. It was off by a mean 122 K (23% of the absolute temperature; +89 K with its sign) in 11 lowest reported temperatures of growth, most of all on the nitrides, against 79 K for guessing their median. In 11 temperatures of decomposition, many only bounds and none on Cu or Ni, it was off by 264 K (51%; +264 K), or 135 K (26%; +84 K) with graphite, against 66 K. Those figures count as 650 °C the 2 that didn't grow below that, and the 7 that didn't decompose (1 with graphite)."], "members": [{"member": "CoSi(100)", "note": "None up to 923 K in rev-vdW-DF2, r²SCAN+rVV10, optB88-vdW and RPBE. Any metal from the precursor by itself grows at this compound face's rates, though it would soon cover the face, so such growth may be false."}, {"member": "CoSi₂(110)", "note": "None up to 923 K in rev-vdW-DF2, r²SCAN+rVV10 and RPBE. Any metal from the precursor by itself grows at this compound face's rates, though it would soon cover the face, so such growth may be false. Near or below the simulated amounts of SiCl*, DFT's layers rebuild the face or react, so their saturation is unsure, and a real face may go on reacting.", "optB88-vdW": 823.0}, {"member": "CoSi₂(111)", "note": "None up to 923 K in r²SCAN+rVV10 and RPBE. With shared crowding, none. Any metal from the precursor by itself grows at this compound face's rates, though it would soon cover the face, so such growth may be false. Growth counts as self-limited at 425 to 600 °C in optB88-vdW, though it's unlimited at a lower temperature. Only thresholds tell the two apart, so it may still rise in step with the dose.", "rev-vdW-DF2": 798.0, "optB88-vdW": 573.0}]}, {"quantity": "the lowest temperature at which the precursor by itself goes on depositing its metal, or a carbide, nitride, oxide or phosphide of it, in K", "methods_and_checks": ["Our own mean-field simulations of thermal ALD on one face of the film, every 25 °C from 50 to 650 °C, with rate constants from plane-wave DFT: rev-vdW-DF2's structures and vibrations, and each functional's single points. Doses are 10 Pa of the precursor for 2 s and 100 Pa of each co-reactant for 10 s. optB88-vdW is close kin to rev-vdW-DF2, and RPBE has no dispersion, which can give a molecule a false barrier to landing. The model has only the film's own surface and buries free carbon only where a quantity says so, so it can miss the decomposition that ends a real window. It assumes that by-products never return, so that an uphill cycle can run, that a dose of Si or B limits itself, and that just one layer of a compound film can react in a cycle, and mixes freely. It also assumes that H and a co-reactant's own species don't crowd the precursor's, though in DFT's layers they do. Many windows rest on that, so a note gives rev-vdW-DF2's value with shared crowding where it differs. Each cycle has its own list of steps, whose choice can change a carbon-bearing precursor's growth hundreds of times, and decide whether there is any. A full layer can jam, since a step's products need their whole size in it, which can give a false lack of growth. Growth can be very sensitive to those sizes: making one residue 7% smaller cut one cycle's a hundredfold, and giving fragments that differ only in H their own sizes, in place of one, moved some onsets by over 200 K, in several functionals alike. Growth counts as the film's where it's near its composition, the precursor doesn't go on depositing with its residues, and no one foreign solid stays favoured, with over one atom a nm² of its foreign elements on the face, through all the doses (in unlimited growth, the precursor's) of the last cycle, or of most of the last ones where they swing. One usually is after some dose, so a real film may be impure. Growth doesn't count as self-limited where a longer dose of the precursor, or of a co-reactant with Al or Zn, was found to raise the deposit steeply, to several layers. All four functionals put every checked deposition from a halide, a carbonyl or RuO4 too far uphill, by about half of its enthalpy's mean size, so a lack of growth, or etching, may be false even where they agree. This model missed our pass mark against published processes (70% of each outcome right, and temperatures within 50 K, better than guessing their median and 75% in order). So did an earlier version, whose cases guided its changes. It ran at its own doses, on flat faces, and is fitted to no case, but wasn't built blind to any. Growth counted, self-limited or not, at any temperature that the paper tried, unless one foreign solid stayed favoured. The figures are rev-vdW-DF2's. Its new cases are too few for a pass. Of 6 processes that grew the metal, it grew it in 3, but all of those are just old cases with one more dose. In 6 that grew an oxide or a nitride, it grew no metal, but nothing else either. For 7 precursors, its temperatures of decomposition were a mean 219 K from the published ones (42% of the absolute temperature; +162 K with its sign), or 120 K (23%; +40 K) if their carbon can become graphite, against 85 K for guessing their median. Many of the published ones are only upper bounds, and one is disputed. On the old cases, which are no test of the changes, it grew the metal in 19 of the 24 that did (RPBE in 4, and rev-vdW-DF2 in 2 if every adsorbate crowds every other), and wrongly in 3 of the 11 that didn't. It was off by 78 K (16%; +58 K) in 18 lowest reported temperatures of growth, against 47 K for guessing, and by 267 K (50%; +255 K) in 8 of decomposition, or 126 K (24%; +37 K) with graphite, against 86 K. Temperatures outside 50 to 650 °C count as those ends, and without graphite 9 of the 15 precursors didn't decompose below 650 °C. Most of the processes that grew the metal burn the ligands of Ru, Rh or Ir, and none confirms the model's growth from a chloride, or of a silicide or an aluminide. The model also missed our pass mark on published processes for Co, Cu, Ni, Pt, W and four nitrides, with no silicide or aluminide among them. They were listed beforehand, but the model was then changed after runs on closely related cycles, and a few weren't calculated. In rev-vdW-DF2 it grew the metal in 13 of 15 that did (7 if every adsorbate crowds every other, and 4 in RPBE), though two of those were only a Cu precursor's own decomposition. The count stayed at 13 until more of nitrogen's steps were added, which made it 14, but that came after these results had been seen, so the gain is no test. It grew the metal in just 2 of 12 more that had been set aside as poorer tests. It grew a conducting nitride in 2 of 10 that did, and only from 450 °C. Of 28 that gave an oxide, another nitride or nothing, it wrongly grew the conductor in 11 (4 with that crowding), and nothing in 14. With O₂ or O₃ as the only co-reactant, all 12 processes of Co, Cu, Ni and W really gave oxides, but it gave the metal in 7. It was off by a mean 122 K (23% of the absolute temperature; +89 K with its sign) in 11 lowest reported temperatures of growth, most of all on the nitrides, against 79 K for guessing their median. In 11 temperatures of decomposition, many only bounds and none on Cu or Ni, it was off by 264 K (51%; +264 K), or 135 K (26%; +84 K) with graphite, against 66 K. Those figures count as 650 °C the 2 that didn't grow below that, and the 7 that didn't decompose (1 with graphite)."], "members": [{"member": "CoSi(100)", "note": "None up to 923 K in RPBE. With shared crowding, 873 K. Any metal from the precursor by itself grows at this compound face's rates, though it would soon cover the face, so such growth may be false.", "rev-vdW-DF2": 823.0, "r²SCAN+rVV10": 798.0, "optB88-vdW": 748.0}, {"member": "CoSi₂(110)", "note": "None up to 923 K in rev-vdW-DF2, r²SCAN+rVV10 and RPBE. Any metal from the precursor by itself grows at this compound face's rates, though it would soon cover the face, so such growth may be false. ", "optB88-vdW": 923.0}, {"member": "CoSi₂(111)", "note": "None up to 923 K in r²SCAN+rVV10 and RPBE. With shared crowding, none. Any metal from the precursor by itself grows at this compound face's rates, though it would soon cover the face, so such growth may be false.", "rev-vdW-DF2": 873.0, "optB88-vdW": 598.0}], "agreement": {"margin": 25.0, "all methods": {"on_each_member's_sign": {"agree": 2, "disagree": 0}, "on_each_pair's_order": {"agree": 0, "disagree": 1}}, "rev-vdW-DF2 against optB88-vdW": {"on_each_member's_sign": {"agree": 2, "disagree": 0}, "on_each_pair's_order": {"agree": 0, "disagree": 1}, "mean_difference": 175.0, "mean_absolute_difference_as_percent_of_the_mean_size": 26.0, "mean_absolute_difference_in_changes_between_members_as_percent_of_their_mean_size": 133.3}}}, {"quantity": "the width of the film's window of self-limited growth up to 400 °C, in K (25 for each temperature in it)", "methods_and_checks": ["Our own mean-field simulations of thermal ALD on one face of the film, every 25 °C from 50 to 650 °C, with rate constants from plane-wave DFT: rev-vdW-DF2's structures and vibrations, and each functional's single points. Doses are 10 Pa of the precursor for 2 s and 100 Pa of each co-reactant for 10 s. optB88-vdW is close kin to rev-vdW-DF2, and RPBE has no dispersion, which can give a molecule a false barrier to landing. The model has only the film's own surface and buries free carbon only where a quantity says so, so it can miss the decomposition that ends a real window. It assumes that by-products never return, so that an uphill cycle can run, that a dose of Si or B limits itself, and that just one layer of a compound film can react in a cycle, and mixes freely. It also assumes that H and a co-reactant's own species don't crowd the precursor's, though in DFT's layers they do. Many windows rest on that, so a note gives rev-vdW-DF2's value with shared crowding where it differs. Each cycle has its own list of steps, whose choice can change a carbon-bearing precursor's growth hundreds of times, and decide whether there is any. A full layer can jam, since a step's products need their whole size in it, which can give a false lack of growth. Growth can be very sensitive to those sizes: making one residue 7% smaller cut one cycle's a hundredfold, and giving fragments that differ only in H their own sizes, in place of one, moved some onsets by over 200 K, in several functionals alike. Growth counts as the film's where it's near its composition, the precursor doesn't go on depositing with its residues, and no one foreign solid stays favoured, with over one atom a nm² of its foreign elements on the face, through all the doses (in unlimited growth, the precursor's) of the last cycle, or of most of the last ones where they swing. One usually is after some dose, so a real film may be impure. Growth doesn't count as self-limited where a longer dose of the precursor, or of a co-reactant with Al or Zn, was found to raise the deposit steeply, to several layers. All four functionals put every checked deposition from a halide, a carbonyl or RuO4 too far uphill, by about half of its enthalpy's mean size, so a lack of growth, or etching, may be false even where they agree. This model missed our pass mark against published processes (70% of each outcome right, and temperatures within 50 K, better than guessing their median and 75% in order). So did an earlier version, whose cases guided its changes. It ran at its own doses, on flat faces, and is fitted to no case, but wasn't built blind to any. Growth counted, self-limited or not, at any temperature that the paper tried, unless one foreign solid stayed favoured. The figures are rev-vdW-DF2's. Its new cases are too few for a pass. Of 6 processes that grew the metal, it grew it in 3, but all of those are just old cases with one more dose. In 6 that grew an oxide or a nitride, it grew no metal, but nothing else either. For 7 precursors, its temperatures of decomposition were a mean 219 K from the published ones (42% of the absolute temperature; +162 K with its sign), or 120 K (23%; +40 K) if their carbon can become graphite, against 85 K for guessing their median. Many of the published ones are only upper bounds, and one is disputed. On the old cases, which are no test of the changes, it grew the metal in 19 of the 24 that did (RPBE in 4, and rev-vdW-DF2 in 2 if every adsorbate crowds every other), and wrongly in 3 of the 11 that didn't. It was off by 78 K (16%; +58 K) in 18 lowest reported temperatures of growth, against 47 K for guessing, and by 267 K (50%; +255 K) in 8 of decomposition, or 126 K (24%; +37 K) with graphite, against 86 K. Temperatures outside 50 to 650 °C count as those ends, and without graphite 9 of the 15 precursors didn't decompose below 650 °C. Most of the processes that grew the metal burn the ligands of Ru, Rh or Ir, and none confirms the model's growth from a chloride, or of a silicide or an aluminide. The model also missed our pass mark on published processes for Co, Cu, Ni, Pt, W and four nitrides, with no silicide or aluminide among them. They were listed beforehand, but the model was then changed after runs on closely related cycles, and a few weren't calculated. In rev-vdW-DF2 it grew the metal in 13 of 15 that did (7 if every adsorbate crowds every other, and 4 in RPBE), though two of those were only a Cu precursor's own decomposition. The count stayed at 13 until more of nitrogen's steps were added, which made it 14, but that came after these results had been seen, so the gain is no test. It grew the metal in just 2 of 12 more that had been set aside as poorer tests. It grew a conducting nitride in 2 of 10 that did, and only from 450 °C. Of 28 that gave an oxide, another nitride or nothing, it wrongly grew the conductor in 11 (4 with that crowding), and nothing in 14. With O₂ or O₃ as the only co-reactant, all 12 processes of Co, Cu, Ni and W really gave oxides, but it gave the metal in 7. It was off by a mean 122 K (23% of the absolute temperature; +89 K with its sign) in 11 lowest reported temperatures of growth, most of all on the nitrides, against 79 K for guessing their median. In 11 temperatures of decomposition, many only bounds and none on Cu or Ni, it was off by 264 K (51%; +264 K), or 135 K (26%; +84 K) with graphite, against 66 K. Those figures count as 650 °C the 2 that didn't grow below that, and the 7 that didn't decompose (1 with graphite)."], "members": [{"member": "CoSi(100)", "note": "Any metal from the precursor by itself grows at this compound face's rates, though it would soon cover the face, so such growth may be false.", "rev-vdW-DF2": 0.0, "r²SCAN+rVV10": 0.0, "optB88-vdW": 0.0, "RPBE": 0.0}, {"member": "CoSi₂(110)", "note": "Any metal from the precursor by itself grows at this compound face's rates, though it would soon cover the face, so such growth may be false. Near or below the simulated amounts of SiCl*, DFT's layers rebuild the face or react, so their saturation is unsure, and a real face may go on reacting.", "rev-vdW-DF2": 0.0, "r²SCAN+rVV10": 0.0, "optB88-vdW": 0.0, "RPBE": 0.0}, {"member": "CoSi₂(111)", "note": "Any metal from the precursor by itself grows at this compound face's rates, though it would soon cover the face, so such growth may be false. Growth counts as self-limited at 425 to 600 °C in optB88-vdW, though it's unlimited at a lower temperature. Only thresholds tell the two apart, so it may still rise in step with the dose.", "rev-vdW-DF2": 0.0, "r²SCAN+rVV10": 0.0, "optB88-vdW": 0.0, "RPBE": 0.0}], "agreement": {"margin": 25.0, "all methods but RPBE": {"on_each_member's_sign": {"agree": 0, "disagree": 0, "too_close_to_tell": 3}, "on_each_pair's_order": {"agree": 0, "disagree": 0, "too_close_to_tell": 3}}, "all methods": {"on_each_member's_sign": {"agree": 0, "disagree": 0, "too_close_to_tell": 3}, "on_each_pair's_order": {"agree": 0, "disagree": 0, "too_close_to_tell": 3}}, "r²SCAN+rVV10 against rev-vdW-DF2": {"on_each_member's_sign": {"agree": 0, "disagree": 0, "too_close_to_tell": 3}, "on_each_pair's_order": {"agree": 0, "disagree": 0, "too_close_to_tell": 3}, "mean_difference": 0.0, "mean_absolute_difference_as_percent_of_the_mean_size": null, "mean_absolute_difference_in_changes_between_members_as_percent_of_their_mean_size": null}, "optB88-vdW against rev-vdW-DF2": {"on_each_member's_sign": {"agree": 0, "disagree": 0, "too_close_to_tell": 3}, "on_each_pair's_order": {"agree": 0, "disagree": 0, "too_close_to_tell": 3}, "mean_difference": 0.0, "mean_absolute_difference_as_percent_of_the_mean_size": null, "mean_absolute_difference_in_changes_between_members_as_percent_of_their_mean_size": null}, "RPBE against rev-vdW-DF2": {"on_each_member's_sign": {"agree": 0, "disagree": 0, "too_close_to_tell": 3}, "on_each_pair's_order": {"agree": 0, "disagree": 0, "too_close_to_tell": 3}, "mean_difference": 0.0, "mean_absolute_difference_as_percent_of_the_mean_size": null, "mean_absolute_difference_in_changes_between_members_as_percent_of_their_mean_size": null}}}]}